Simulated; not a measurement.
{"property": "how strain changes a point defect's energies", "host": "α-quartz", "formula": "SiO2", "defect": "N on a site of O paired with an interstitial Na", "symbol": "N_O–Na_i", "method": "Plane-wave PAW DFT in our DFT code, in a supercell of 144 sites with one k-point away from Γ, Gaussian smearing of 0.01 eV and no symmetry, at 0 K and without vibrations, dispersion or spin–orbit coupling. Each charge starts from its own lowest site, structure and spin, which a search of many sites, rebonded shapes and random moves had found in r²SCAN and HSE06, without strain and with an older build. HSE06 relaxed the atoms to 0.005 eV/Å without strain, and to 0.01 at each strain of the series. DD-r²SCAN and r²SCAN each moved the atoms again, without strain. Each method has its own lattice and elastic constants, and its cutoff's middle is 510 eV in HSE06, 570 eV in DD-r²SCAN and 570 eV in r²SCAN. DD-r²SCAN is a dielectric-dependent global hybrid on r²SCAN, whose 41.7% of exact exchange is the inverse of r²SCAN's optical permittivity. G₀W₀ gives only the slope of the host's gap, on r²SCAN's orbitals and lattice and among 4×4×2 k-points, and warned that its gap or screening isn't converged. Each relaxed cell was searched for lower electronic states, with an open shell's net spin held. A strained one starts from the unstrained structure and magnetic order, so another form may come lower under strain. Dipoles come from the stress less the perfect supercell's, averaged over the defect's own symmetry. Charged formation energies have Kumagai and Oba's correction, with r²SCAN's static permittivity and its slope in the strain. Their dipoles take the band edge's own slope, in place of the program's estimated offset.", "known_error": "Against measurements, and as a share of their mean size, HSE06 missed the volumes of 12 dopants in Si, Ge, GaAs and diamond by 20% on average, the pressure shifts of 16 levels in Si, Ge, GaAs and InP by 19%, and the traceless dipoles of 6 defects in Si and diamond by 26%, with every clear sign right. Most of those levels' shifts are largely the band's own. No other host was checked, and so no oxide or nitride.", "definitions": "Strain and stress are positive in tension. The conventional cell's a lies along x and its b in the plane of x and y, and tensors are listed as xx, yy, zz, yz, xz and xy. The elastic dipole is minus the formation energy's slope in the strain, with the atoms' chemical potentials fixed. The relaxation volume is that energy's slope in the pressure, where 1 Å³ is 6.24 meV/GPa. It's the crystal's change of volume at a fixed number of sites. An atom's listed neighbours are only its nearest, and may leave out bonds that are over about a tenth longer. A charged defect's values depend on where its electrons go, and have the Fermi level tied to the valence band's top unless they name the conduction band. Where a strain splits either edge, dipoles and slopes take its mean, while the series takes the highest valence state and the lowest conduction one. Under biaxial strain the crystal is a film on the named plane with a free face, and under uniaxial stress a bar along the named direction with free sides, both by linear elasticity. Slopes are for the printed orientation under each equivalent plane or direction. The series takes at each sign the one that lowers the energy most, as if the defect could turn. Each charge is oriented and turned by itself, so the difference of two charges' printed slopes needn't be a level's. The values hold only for the printed form and its copies under the host's symmetry. Any form on an unlike site or along an unlike bond wasn't strained, though it can lie close in energy and have slopes of the other sign.", "notes": ["In this host relaxation volumes, and the slopes that follow from them, can depend on the supercell's size. In r²SCAN a larger supercell changed 5 of 14 tested states' relaxation volumes in this host by 12 to 26%.", "A charged state's volume from the pressure series' energies is rough in this host. A level that involves a strongly relaxed state can depend on the cell. ", "By the search it can also take the charge -2, at which it wasn't strained.", "All the methods share a supercell and k-point that needn't have the host's symmetry. Where an unpaired electron has nearly equal orbitals to choose from, that can pick one or turn the dipole."], "host_crystal": {"space_group": "P3_221", "a_b_c_Å": {"HSE06": [4.982, 4.982, 5.467], "DD-r²SCAN": [4.904, 4.904, 5.392], "r²SCAN": [4.919, 4.919, 5.416]}, "volume_per_atom_Å3": {"HSE06": 13.06, "DD-r²SCAN": 12.48, "r²SCAN": 12.61}, "bulk_modulus_GPa": {"HSE06": 32, "DD-r²SCAN": 36, "r²SCAN": 38}, "elastic_constants_in_HSE06_GPa": {"C11": 87, "C12": -3, "C13": 7, "C14": 20, "C24": -20, "C33": 94, "C44": 55, "C56": 20, "C66": 45}, "band_gap_eV": {"HSE06": 7.7, "DD-r²SCAN": 10.63, "r²SCAN": 6.61}, "gap_under_pressure_meV_per_GPa": {"HSE06": 105.0, "DD-r²SCAN": 129.0, "r²SCAN": 93.1, "G₀W₀": 77.2}, "dipole_to_add_per_unit_charge_for_the_conduction_band_in_HSE06_eV": [3.5, 3.5, 3.0, 0.0, 0.0, 0.0]}, "states": [{"charge": 1, "net_spin_μB": 1, "structure_in_HSE06": {"point_group_within_0.04_Å": "1", "in_words": "One Na lies between the sites, with 2 O at 2.18 to 2.21 Å, 3 O at 2.40 to 2.54 Å, 1 N at 2.45 Å and 4 Si at 2.84 to 2.94 Å. One N has 2 Si at 1.73 to 1.74 Å and 1 Na at 2.45 Å, and lies 0.17 Å from a site of O, which in the perfect crystal has 2 neighbours at a mean 1.61 Å. One O has 2 Si at 1.63 to 1.64 Å and 1 Na at 2.21 Å, and lies 0.41 Å from a site of O, which in the perfect crystal has 2 neighbours at a mean 1.61 Å. The host's other largest moves are O by 0.36 Å. The largest moments, in μB, are 0.76 on N.", "nearest_atoms_Å": ["O 0.73 1.21 0.29", "Na -1.10 0.01 0.60", "N 0.37 -1.09 -1.01", "Si 0.38 2.36 1.39", "Si 1.57 0.01 -0.44", "Si 0.28 -2.36 -2.20", "O -3.03 -1.01 0.70", "O -0.85 1.72 2.26", "O -1.01 -1.93 2.04", "O -2.70 0.60 -1.28", "Si -2.44 -2.37 1.40", "Si -3.85 -0.15 -0.42"]}, "Bader_charges_and_volumes_in_HSE06": "Na +0.88 e and 8.0 Å³; N -1.64 e and 19.5 Å³; O -1.68 e and 16.4 Å³; the perfect host's O -1.68 e and 18.2 Å³; the perfect host's Si +3.35 e and 2.7 Å³", "elastic_dipole_eV": {"HSE06": [4.5, 4.0, 1.3, 0.1, -1.0, 3.0], "DD-r²SCAN": [5.4, 4.3, 1.9, 0.2, -1.1, 3.5], "r²SCAN": [5.7, 4.4, 2.2, 0.2, -1.3, 3.5]}, "relaxation_volume_Å3": {"HSE06": 17.1, "DD-r²SCAN": 17.9, "r²SCAN": 18.0}, "relaxation_volume_with_the_Fermi_level_at_the_conduction_band_Å3": {"HSE06": 34.0, "DD-r²SCAN": 38.5, "r²SCAN": 32.9}, "slopes_of_the_formation_energy": {"meV_per_%_of_biaxial_strain": {"(0 0 1)": {"HSE06": -83, "DD-r²SCAN": -94, "r²SCAN": -96}}, "meV_per_%_of_strain_under_uniaxial_stress": {"[1 0 0]": {"HSE06": -42, "DD-r²SCAN": -46, "r²SCAN": -47}, "[1 1 0]": {"HSE06": -69, "DD-r²SCAN": -76, "r²SCAN": -76}, "[0 1 0]": {"HSE06": -8, "DD-r²SCAN": 1, "r²SCAN": 2}}}}, {"charge": 0, "net_spin_μB": 0, "structure_in_HSE06": {"point_group_within_0.1_Å": "1", "in_words": "One Na lies between the sites, with 2 O at 2.20 to 2.22 Å, 1 N at 2.29 Å, 1 O at 2.37 Å, 1 O at 2.60 Å and 4 Si at 2.79 to 3.00 Å. One N has 2 Si at 1.62 to 1.63 Å and 1 Na at 2.29 Å, and lies 0.20 Å from a site of O, which in the perfect crystal has 2 neighbours at a mean 1.61 Å. One O has 2 Si at 1.60 to 1.68 Å and 1 Na at 2.22 Å, and lies 0.43 Å from a site of O, which in the perfect crystal has 2 neighbours at a mean 1.61 Å. The host's other largest moves are O by 0.33 Å and O by 0.32 Å.", "nearest_atoms_Å": ["O 1.06 0.26 -0.94", "Na -0.73 -0.92 -0.37", "N -0.45 0.73 1.19", "Si 1.88 -0.95 -1.61", "Si 0.71 1.38 0.26", "Si -1.85 1.02 1.98", "O -2.67 -1.97 -0.43", "O -0.67 -2.91 0.93", "O 0.77 -2.01 -2.19", "O 0.33 2.74 -0.55", "Si -2.12 -3.31 0.31", "Si -3.50 -1.08 -1.52"]}, "Bader_charges_and_volumes_in_HSE06": "Na +0.87 e and 8.1 Å³; N -2.35 e and 22.0 Å³; O -1.69 e and 16.2 Å³", "elastic_dipole_eV": {"HSE06": [8.4, 2.7, 1.7, 0.1, -2.6, 1.4], "DD-r²SCAN": [9.3, 3.1, 2.0, 0.0, -3.2, 1.8], "r²SCAN": [9.3, 3.3, 2.2, 0.0, -3.2, 2.2]}, "relaxation_volume_Å3": {"HSE06": 22.4, "DD-r²SCAN": 22.4, "r²SCAN": 21.8}, "slopes_of_the_formation_energy": {"meV_per_%_of_biaxial_strain": {"(0 0 1)": {"HSE06": -109, "DD-r²SCAN": -121, "r²SCAN": -121}}, "meV_per_%_of_strain_under_uniaxial_stress": {"[1 0 0]": {"HSE06": -81, "DD-r²SCAN": -87, "r²SCAN": -85}, "[1 1 0]": {"HSE06": -58, "DD-r²SCAN": -64, "r²SCAN": -65}, "[0 1 0]": {"HSE06": -17, "DD-r²SCAN": -4, "r²SCAN": -1}}}}], "levels": [{"transition": "(+1/0)", "above_the_valence_band_eV": {"HSE06": 2.53, "DD-r²SCAN": 4.42, "r²SCAN": 1.74}, "growth_of_its_distance_from_the_valence_band_meV_per_GPa": {"HSE06": 33, "DD-r²SCAN": 28, "r²SCAN": 24}, "growth_of_its_distance_from_the_conduction_band_meV_per_GPa": {"HSE06": 73, "DD-r²SCAN": 101, "r²SCAN": 69}}], "agreement_of_the_methods": "Each of the defect's volumes and slopes has 3 methods. Of the 13 that aren't close to zero, they differ on the sign of 1 (the uniaxial slope for the charge +1 on [0 1 0]), and their range is a median 10% of the largest size. They agree on the order of the charges' volumes. With r²SCAN in VASP at 600 eV, on the same lattice, elastic constants and k-points, the relaxation volume of the charge 0 is 21.3 Å³ against 21.8, which differs by 4% of the host's volume per atom. Its dipole's components change by up to 0.2 eV and its principal values by 0.2, of at most 11.1. That repeat's volume is rough in this host. ", "series_in_HSE06": {"hydrostatic_pressure": {"volume_change_%": [-1.5, 0.0, 1.5], "pressure_GPa": [0.52, 0.0, -0.45], "band_gap_eV": [7.754, 7.702, 7.649], "charge_+1": {"change_in_formation_energy_meV": [54, 0, -45], "the_same_at_the_conduction_band_meV": [106, 0, -98], "mean_distance_from_Na_to_its_4_nearest_O_Å": [2.296, 2.301, 2.309], "mean_distance_from_N_to_its_2_nearest_Si_Å": [1.728, 1.73, 1.731]}, "charge_0": {"change_in_formation_energy_meV": [70, 0, -65], "mean_distance_from_Na_to_its_3_nearest_O_Å": [2.258, 2.264, 2.271], "mean_distance_from_N_to_its_2_nearest_Si_Å": [1.627, 1.627, 1.628]}, "(+1/0)_above_the_valence_band_eV": [2.549, 2.513]}, "biaxial_strain_on_(0 0 1)": {"strain_%": [-2.0, -1.0, 0.0, 1.0, 2.0], "stress_GPa": [-1.82, -0.88, 0.0, 0.78, 1.53], "volume_change_per_unit_strain": 1.85, "band_gap_eV": [7.834, 7.768, 7.702, 7.633, 7.55], "rise_of_the_valence_top_beyond_its_mean_slope_meV": [-1, -1, 0, 4, 21], "charge_+1": {"change_in_formation_energy_meV": [182, 87, 0, -75, -125], "the_same_at_the_conduction_band_meV": [313, 153, 0, -144, -277], "mean_distance_from_Na_to_its_4_nearest_O_Å": [2.291, 2.296, 2.301, 2.309, 2.316], "mean_distance_from_N_to_its_2_nearest_Si_Å": [1.728, 1.729, 1.73, 1.731, 1.731]}, "charge_0": {"change_in_formation_energy_meV": [234, 113, 0, -106, -204], "mean_distance_from_Na_to_its_3_nearest_O_Å": [2.243, 2.254, 2.264, 2.277, 2.282], "mean_distance_from_N_to_its_2_nearest_Si_Å": [1.626, 1.627, 1.627, 1.628, 1.629]}}, "uniaxial_stress_along_[1 0 0]_unless_another_is_named": {"strain_%": [-1.0, 0.0, 1.0], "stress_GPa": [-0.8, 0.0, 0.8], "volume_change_per_unit_strain": 0.89, "band_gap_eV": [7.733, 7.702, 7.657], "rise_of_the_valence_top_beyond_its_mean_slope_meV": [0, 0, 13], "charge_+1": {"direction": ["[0 1 0]", null, "[1 1 0]"], "change_in_formation_energy_meV": [8, 0, -52], "the_same_at_the_conduction_band_meV": [39, 0, -97], "mean_distance_from_Na_to_its_4_nearest_O_Å": [2.303, 2.301, 2.303], "mean_distance_from_N_to_its_2_nearest_Si_Å": [1.729, 1.73, 1.731]}, "charge_0": {"direction": ["[0 1 0]", null, "[1 0 0]"], "change_in_formation_energy_meV": [16, 0, -80], "mean_distance_from_Na_to_its_3_nearest_O_Å": [2.268, 2.264, 2.279], "mean_distance_from_N_to_its_2_nearest_Si_Å": [1.627, 1.627, 1.628]}}}, "run_times": ["HSE06 relaxation and search for lower states of the perfect supercell, in our DFT code (144 atoms): 24 s on one H200.", "HSE06 relaxation and search for lower states, in our DFT code, 2 runs (145 atoms): 26 to 27 s each on one H100.", "HSE06 relaxations and searches for lower states under strain of the perfect supercell, in our DFT code, 2 runs (144 atoms): 36 to 37 s each on one H100.", "HSE06 relaxations and searches for lower states under strain of the perfect supercell, in our DFT code, 3 runs (144 atoms): 38 to 68 s each on one H200.", "HSE06 relaxations and searches for lower states under strain, in our DFT code, 2 runs (145 atoms): 141 to 162 s each on one H100.", "DD-r²SCAN relaxation and search for lower states of the perfect supercell, in our DFT code (144 atoms): 47 s on one H200.", "DD-r²SCAN relaxation and search for lower states, in our DFT code, 2 runs (145 atoms): 37 to 41 s each on one H100.", "r²SCAN relaxation and search for lower states of the perfect supercell, in our DFT code (144 atoms): 97 s on 8 vCPUs (AMD EPYC).", "r²SCAN relaxation and search for lower states, in our DFT code, 2 runs (145 atoms): 101 to 169 s each on 8 vCPUs (AMD EPYC 9755)."]}